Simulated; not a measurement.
{"title": "Ordered monolayers of R–NH₂ (R = butyl) on bare Nb(110)", "method": "Plane-wave PAW DFT in VASP 6.6.1, at 0 K with no vibrations. rev-vdW-DF2 relaxed the structures, and r²SCAN+rVV10, optB88-vdW and BEEF-vdW are single points on those. The three vdW-DFs use VASP's recommended PAW datasets at 500 eV, and r²SCAN+rVV10 harder ones at 600 eV. The single points have real-space projectors, a dipole correction and on a metal a finer mesh of k-points than the relaxations. Smearing is Gaussian, of 0.15 eV on a metal and otherwise 0.03, and energies are extrapolated to none. At each density, rigid molecules with extended chains were packed from random starts, the learned potential PET-MAD-S with D3 relaxed and varied the best of those, and DFT relaxed the lowest few. The free molecule is the lowest of up to four conformers, with its chain extended.", "known_errors": "This kind of calculation missed our marks against measured monolayers, each of which was compared at its measured density, or else at the one with the lowest energy per molecule. For 33 layers the change of work function was off by 0.5 to 0.6 eV (69 to 87%, by the functional), mostly too negative, which is about as poor as guessing one value. Only 8 of those were measured from a clean face, and there rev-vdW-DF2 was off by 0.4 eV (56%). The tilts of 22 were off by 23° (109%), mostly too large. The thicknesses of 13 were off by 18%, and the densities of 18 by 19%, both mostly too small. The energies are unchecked. A second, harder search of 55 random layers found a packing over 0.1 eV lower for 3 of them, by up to 0.3 eV (16%). It moved their changes of work function, which depend strongly on the packing, by about 0.14 eV (12%) on average, and by up to 1.6 eV. Finer k-points moved 16 layers' energies by at most 0.02 eV (0.3% on average). The layer is a perfect crystal with at most three molecules in its cell, on a flat face. So small a cell can space the heads unevenly, which overstates a layer's crowding. A real layer has disordered chains, domains and pinholes, and may rebuild the face, as thiolates do on Cu, Ag and Au by binding adatoms. The search started from the stated form of the head, with acidic protons free to move, so another form may be lower. No barrier to forming the layer, or to its falling apart, was calculated. The energies leave out the entropy that a gas loses on binding, and any solvent, so they don't by themselves say which density forms. ", "face": {"name": "bare Nb(110)", "made": "The slab was cut from the bulk crystal, with 4 atomic layers. The lowest 2 are held at the bulk's places. It keeps the lattice constants of r²SCAN+rVV10, and was relaxed again in each layer's own cell."}, "molecule": {"formula": "C₄H₁₁N", "smiles": "NCCCC", "R": "butyl"}, "equation": "R–NH₂ → RNH₂*", "notation": "* marks what is on the face, and a negative energy is downhill from the clean face and the gas. A tilt is from the face's normal, and the thickness runs from the clean face's highest atom to each molecule's highest, both other than H, and is averaged over the cell's molecules. The change of work function is that of the vacuum level over the face, against that under the slab.", "layers": [{"molecules_per_nm²": 5.21, "area_per_molecule_Å²": 19.2, "molecules_in_the_cell": 2, "k_points": "6×8", "energy_of_the_equation_per_molecule_eV": {"rev-vdW-DF2": -1.08, "r²SCAN+rVV10": -1.14, "optB88-vdW": -1.22, "BEEF-vdW": -0.76}, "energy_per_area_in_rev-vdW-DF2_eV_per_nm²": -5.7, "change_of_work_function_eV": {"rev-vdW-DF2": -2.79, "r²SCAN+rVV10": -2.99, "optB88-vdW": -2.79, "BEEF-vdW": -2.73}, "work_function_of_the_clean_slab_eV": {"rev-vdW-DF2": 4.7, "r²SCAN+rVV10": 4.68, "optB88-vdW": 4.72, "BEEF-vdW": 4.69}, "tilt_of_each_tail_degrees": [17, 7], "thickness_Å": 7.3, "gauche_bonds_within_the_cell's_tails": 0, "each_molecule's_bonds_to_the_face_Å": ["N–Nb 2.41", "N–Nb 2.38"], "packings_relaxed_with_the_potential": 80, "DFT's_other_packings_above_it_eV_per_molecule": [0.0, 0.02]}, {"molecules_per_nm²": 4.34, "area_per_molecule_Å²": 23.0, "molecules_in_the_cell": 1, "k_points": "8×10", "energy_of_the_equation_per_molecule_eV": {"rev-vdW-DF2": -1.21, "r²SCAN+rVV10": -1.27, "optB88-vdW": -1.34, "BEEF-vdW": -0.94}, "energy_per_area_in_rev-vdW-DF2_eV_per_nm²": -5.3, "change_of_work_function_eV": {"rev-vdW-DF2": -2.48, "r²SCAN+rVV10": -2.65, "optB88-vdW": -2.48, "BEEF-vdW": -2.44}, "work_function_of_the_clean_slab_eV": {"rev-vdW-DF2": 4.68, "r²SCAN+rVV10": 4.68, "optB88-vdW": 4.71, "BEEF-vdW": 4.68}, "tilt_of_each_tail_degrees": [37], "thickness_Å": 6.8, "gauche_bonds_within_the_cell's_tails": 0, "each_molecule's_bonds_to_the_face_Å": ["N–Nb 2.36"], "packings_relaxed_with_the_potential": 56, "DFT's_other_packings_above_it_eV_per_molecule": [0.06, 0.09]}, {"molecules_per_nm²": 3.72, "area_per_molecule_Å²": 26.9, "molecules_in_the_cell": 2, "k_points": "4×8", "energy_of_the_equation_per_molecule_eV": {"rev-vdW-DF2": -1.22, "r²SCAN+rVV10": -1.31, "optB88-vdW": -1.36, "BEEF-vdW": -0.88}, "energy_per_area_in_rev-vdW-DF2_eV_per_nm²": -4.5, "change_of_work_function_eV": {"rev-vdW-DF2": -2.34, "r²SCAN+rVV10": -2.5, "optB88-vdW": -2.35, "BEEF-vdW": -2.3}, "work_function_of_the_clean_slab_eV": {"rev-vdW-DF2": 4.68, "r²SCAN+rVV10": 4.67, "optB88-vdW": 4.7, "BEEF-vdW": 4.67}, "tilt_of_each_tail_degrees": [62, 54], "thickness_Å": 5.5, "gauche_bonds_within_the_cell's_tails": 0, "each_molecule's_bonds_to_the_face_Å": ["N–Nb 2.36", "N–Nb 2.37"], "packings_relaxed_with_the_potential": 78, "DFT's_other_packings_above_it_eV_per_molecule": [0.04, 0.15]}], "between_the_densities": {"molecules_per_nm²_with_the_lowest_energy_per_molecule": {"rev-vdW-DF2": 3.72, "r²SCAN+rVV10": 3.72, "optB88-vdW": 3.72, "BEEF-vdW": 4.34}, "one_density_is_within_0.05_eV_of_the_lowest_in_every_method": true, "energy_of_each_added_molecule_eV": {"from 3.72 to 4.34 per nm²": {"rev-vdW-DF2": -1.2, "r²SCAN+rVV10": -1.1, "optB88-vdW": -1.3, "BEEF-vdW": -1.3}, "from 4.34 to 5.21 per nm²": {"rev-vdW-DF2": -0.5, "r²SCAN+rVV10": -0.5, "optB88-vdW": -0.6, "BEEF-vdW": 0.1}}, "note": "An added molecule's energy is a small difference between two layers, which magnifies their errors several times."}, "structure_of_one_layer": {"molecules_per_nm²": 4.34, "cell_Å": [[0.951, 5.379, 0.0], [-3.804, 2.69, 0.0], [0.0, 0.0, 36.0]], "atoms_Å": ["Nb -2.85 4.03 1.00 held", "Nb -1.90 5.38 3.33 held", "Nb -1.90 1.34 5.68", "Nb -0.92 2.71 7.86", "Nb 0.00 4.03 1.00 held", "Nb 0.00 0.00 3.33 held", "Nb -2.86 4.02 5.67", "Nb -1.90 5.34 7.86", "Nb -1.90 1.34 1.00 held", "Nb -0.95 2.69 3.33 held", "Nb 0.01 4.04 5.67", "Nb -0.03 0.01 8.11", "N -3.57 2.59 10.45", "C -4.48 3.26 11.40", "C -4.08 3.12 12.87", "C -2.75 3.79 13.21", "C -2.39 3.66 14.69", "H -3.53 1.58 10.62", "H -2.61 2.97 10.53", "H -5.49 2.84 11.22", "H -4.52 4.32 11.10", "H -4.88 3.56 13.49", "H -4.03 2.04 13.14", "H -2.80 4.86 12.93", "H -1.93 3.35 12.60", "H -3.15 4.14 15.33", "H -2.32 2.60 15.00", "H -1.42 4.13 14.91"]}, "run_times": ["rev-vdW-DF2 relaxation of a molecule in VASP, with the learned potential PET-MAD-S choosing the steps, 2 runs (16 atoms): 189 to 276 s each on 32 vCPUs (AMD EPYC).", "single points of a molecule in VASP, in rev-vdW-DF2, optB88-vdW, BEEF-vdW (16 atoms): 224 s on 32 vCPUs (AMD EPYC).", "single points of a molecule in VASP, in r²SCAN+rVV10 (16 atoms): 197 s on 32 vCPUs (Intel Xeon).", "search over packings with the learned potential PET-MAD-S and D3, 2 runs (52 to 60 atoms): 170 to 181 s each on 32 vCPUs (Intel Xeon).", "rev-vdW-DF2 relaxation in VASP, with the learned potential PET-MAD-S choosing the steps, 6 runs (52 to 60 atoms): 1,264 to 3,201 s each on 32 vCPUs (AMD EPYC, Intel Xeon).", "rev-vdW-DF2 relaxation in VASP, with the learned potential PET-MAD-S choosing the steps, 12 runs (12 to 28 atoms): 905 to 1,782 s each on 16 vCPUs (AMD EPYC).", "single points in VASP, in rev-vdW-DF2, optB88-vdW, BEEF-vdW, 5 runs (52 to 60 atoms): 2,229 to 2,859 s each on 32 vCPUs (AMD EPYC, Intel Xeon).", "single points in VASP, in rev-vdW-DF2, optB88-vdW, BEEF-vdW, 7 runs (12 to 28 atoms): 1,882 to 5,253 s each on 16 vCPUs (AMD EPYC).", "single points in VASP, in r²SCAN+rVV10, 6 runs (12 to 60 atoms): 1,956 to 4,125 s each on 32 vCPUs (AMD EPYC).", "single points in VASP, in rev-vdW-DF2, with spin, 2 runs (52 to 60 atoms): 632 to 1,002 s each on 32 vCPUs (AMD EPYC).", "search over packings with the learned potential PET-MAD-S and D3 (28 atoms): 141 s on 16 vCPUs (AMD EPYC).", "single points in VASP, in rev-vdW-DF2, with spin (28 atoms): 975 s on 16 vCPUs (AMD EPYC)."]}